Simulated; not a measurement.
{"formula": "Nb3Ru3Ge2Si", "space_group": "P31m", "property": "Bader charges", "method": {"name": "r²SCAN, with Bader's analysis of the density", "program": "our DFT code", "known_error": "In our tests on over 100 crystals, our DFT code's and VASP's mean charges of an element differed by 0.01 e in the median, and by about 0.3 e at most, in perchlorates, where our DFT code's match a calculation with all the electrons."}, "notes": ["A Bader charge is not an oxidation state: in a salt it's usually smaller, and in an alloy it also counts how the atoms share the space.", "Our own script averages the atoms' charges, and gives any maximum of the density on a bond between two like atoms of a non-metal or metalloid to those atoms.", "Electrons between the atoms, as in an electride, count as an atom's unless the density has a maximum there."], "structure": {"cell": {"a": 6.494, "c": 3.737}, "sites": [["Nb", "3c", 0.4137, 0, 0], ["Ru", "3c", 0.7579, 0, 0.4468], ["Ge", "2b", "1/3", "2/3", 0.5026], ["Si", "1a", 0, 0, 0.9448]], "relaxed_in": "r²SCAN", "starting_structure": "a guess, made by putting other elements into another crystal's structure, and relaxing or resizing it with learned potentials"}, "values": {"mean_charges_e": {"Nb": 1.24, "Ru": -0.76, "Ge": -0.82, "Si": 0.18}, "mean_basin_volumes_Å3": {"Nb": 13.9, "Ru": 16.9, "Ge": 16.3, "Si": 11.5}}, "ground_state": {"method": "r²SCAN", "program": "our DFT code", "energy_above_hull_meV_per_atom": 0, "magnetic_order": "none"}, "run_times": {"this_property": ["Our DFT code, r²SCAN single point with Bader charges (9 atoms, 832 k-points): 49 s on 4 vCPUs (AMD EPYC)."]}}